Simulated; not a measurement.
{"subject": "a clean grain boundary", "material": "IrAl (CsCl type)", "boundary": "Σ43 (335)[1-10] symmetric tilt boundary", "method": "Plane-wave PAW DFT in our DFT code, at 0 K, without vibrations or spin–orbit coupling. The cell is a periodic bicrystal of 108 atoms, with two equivalent boundaries about 13 Å apart. r²SCAN relaxed its atoms (to 0.01 eV/Å, from a shaken start in place of the program's test for saddles) and its third vector, with the other two held at r²SCAN's bulk lattice. The boundary's energy is the bicrystal's excess over the perfect crystal, on the same k-points in the plane. The work of separation is the energy to part one boundary into two faces in the same repeat, so it has no plastic work and no larger reconstruction. The faces are as the cut leaves them, and may keep part of the boundary. r²SCAN relaxed the faces on a coarser mesh, and their energy is on the bicrystal's. The values in PBEsol and RPBE are single points on r²SCAN's structures, scaled evenly to each method's own bulk volume. The bicrystal's mesh has 64 k-points, a Gaussian smearing of 0.15 eV is extrapolated to none, and the smooth cutoff's middle is 570 eV in r²SCAN, 450 eV in PBEsol and 450 eV in RPBE. The search for lower electronic states was on for these energies.", "search": "Potentials only proposed the structures. 1,406 trials, many with annealing, varied the grains' slide and the boundary's number of atoms, in repeats of up to 2 coincidence cells, at the crystal's own composition. Most ran on the learned potential NEP89, and the learned potential PET-MAD ranked the best. The first two searches, which were independent, ended on the same energy. r²SCAN relaxed 4 candidates, and this is the lowest that ended soundly, or the simplest within 0.003 J/m² plus 0.7% of it. The cut is the weakest that the potential found among 94 flat and wavy ones, with the two weakest compared in r²SCAN.", "lab_check": "Our energies of conducting compounds' boundaries have no lab check, as we found no usable measurement.", "our_tests": "These are of samples from all our crystals. Of 62 boundaries searched again, about three times as long and from other seeds, 4 fell by 3 to 5% in energy and no other by over 1%. In 30, grains 1.7 times as thick changed the energy by 1.3% on average (at most 6.5%), and the excess volume by 0.03 Å (10% of its mean). Relaxing 13 again, with no symmetry and the program's own tolerances and test for saddles, left 12 within 0.5%, while one grain of the other transformed. On six, VASP's r²SCAN was within 3% of our DFT code's in the work of separation, and in the energy within 4%, or 0.003 J/m² for a twin of 0.02.", "doubts": ["Its work of separation is an upper bound, as a larger repeat or a further search may find a weaker cut."], "geometry": {"relation": "The upper grain is the lower one turned by 180° about the boundary's normal.", "disorientation_deg": 60.8, "lower_grain's_directions": {"x": "[1-10]", "y": "[55-6]"}, "r²SCAN_lattice_constants_A": [2.994, 2.994, 2.994], "in_series": ["symmetric tilt about [1-10], at 80.6° (the tilt angle, which is 0° on (001))"]}, "boundary_energy_J_m2": {"r²SCAN": 1.488, "PBEsol": 1.405, "RPBE": 1.247}, "work_of_separation_J_m2": {"r²SCAN": 3.47, "PBEsol": 3.69, "RPBE": 2.85}, "agreement": "The methods agree on the sign of the boundary's energy, and span 16% of r²SCAN's value. The methods agree on the sign of the work of separation, and span 24% of r²SCAN's value.", "r²SCAN_form": {"about": "A bond joins unlike atoms within 3.24 Å, so any between like atoms go uncounted. An atom is disturbed if its nearest shells, of twelve or more atoms, lie, as a root mean square, over a tenth of the shortest bond from their places in either grain. A hole's radius is the distance from its middle to the nearest nucleus. Counts are for one boundary.", "excess_volume_A3_per_A2": 0.36, "repeat_in_coincidence_cells": 1, "repeat's_area_A2": 58.8, "the_boundary's_plane_is": "a mirror", "disturbed_atoms_per_nm2": 32.3, "net_bonds_missing_per_nm2": 10.2, "bonds_cut_in_separation_per_nm2": 27.2, "shortest_distances_A": {"bicrystal": {"Al–Al": 2.61, "Al–Ir": 2.41, "Ir–Ir": 2.52}, "bulk": {"Al–Al": 2.99, "Al–Ir": 2.59, "Ir–Ir": 2.99}}, "roomiest_hole's_radius_A": {"bicrystal": 2.19, "bulk": 1.67}}, "r²SCAN_sites": {"about": "The 12 most disturbed of the boundary's unlike sites, and then the bulk's.", "columns": ["element", "height_over_the_boundary_A", "in_each_repeat", "bonds", "shortest_bond_A", "mean_bond_A", "voronoi_volume_A3", "bader_charge_e"], "rows": [["Al", 0.0, 1, 9, 2.71, 2.88, 17.9, 1.97], ["Al", 0.0, 1, 7, 2.57, 2.6, 14.2, 2.27], ["Ir", 0.0, 1, 8, 2.61, 2.69, 15.2, -2.54], ["Al", 0.0, 1, 8, 2.6, 2.67, 14.6, 2.25], ["Ir", 0.0, 1, 8, 2.6, 2.63, 14.1, -2.65], ["Ir", 1.26, 2, 7, 2.41, 2.56, 13.2, -2.66], ["Ir", 1.53, 2, 7, 2.49, 2.65, 15.3, -2.17], ["Ir", 1.37, 2, 7, 2.53, 2.61, 14.0, -2.09], ["Al", 1.37, 2, 7, 2.6, 2.64, 14.5, 2.18], ["Al", 1.31, 2, 7, 2.54, 2.59, 13.6, 2.24], ["Al", 2.01, 2, 7, 2.48, 2.58, 14.6, 2.22], ["Ir", 3.18, 2, 8, 2.53, 2.65, 13.8, -2.1], ["Ir", "bulk", null, 8, 2.59, 2.59, 13.4, -2.33], ["Al", "bulk", null, 8, 2.59, 2.59, 13.4, 2.33]]}, "r²SCAN_other_forms": [{"repeat_in_coincidence_cells": 1, "boundary_energy_J_m2": 1.485, "excess_volume_A3_per_A2": 0.36}, {"repeat_in_coincidence_cells": 2, "boundary_energy_J_m2": 1.488, "excess_volume_A3_per_A2": 0.38}], "r²SCAN_structure": {"about": "The relaxed bicrystal, in Cartesian Å. One boundary lies at z = 12.69, and the other at about 0.", "cell": [[4.234, 0.0, 0.0], [2.117, 13.881, 0.0], [0.0, 0.0, 25.374]], "atoms": ["Al 2.12 4.99 0.00", "Al 4.23 13.55 0.00", "Al 4.23 8.33 0.00", "Ir 2.12 2.29 0.00", "Ir 4.23 10.96 0.00", "Ir 2.12 7.47 1.26", "Al 2.12 10.03 1.31", "Ir 2.12 12.60 1.37", "Al 4.23 1.37 1.37", "Ir 4.23 3.96 1.53", "Al 4.23 6.41 2.01", "Ir 4.23 9.10 2.45", "Al 4.23 11.67 2.50", "Ir 2.12 0.38 2.57", "Al 2.12 2.97 2.63", "Ir 2.12 5.48 3.18", "Al 2.12 8.14 3.57", "Ir 2.12 10.73 3.75", "Al 2.12 13.29 3.80", "Ir 4.23 1.95 3.93", "Al 4.23 4.48 4.14", "Ir 4.23 7.11 4.58", "Al 4.23 9.74 4.88", "Ir 4.23 12.32 5.03", "Al 2.12 0.97 5.11", "Ir 2.12 3.50 5.33", "Al 2.12 6.11 5.62", "Ir 2.12 8.76 6.00", "Al 2.12 11.34 6.23", "Ir 0.00 0.00 6.34", "Al 4.23 2.54 6.46", "Ir 4.23 5.12 6.69", "Al 4.23 7.77 7.06", "Ir 4.23 10.38 7.36", "Al 4.23 12.91 7.58", "Ir 2.12 1.57 7.66", "Al 2.12 4.14 7.81", "Ir 2.12 6.77 8.10", "Al 2.12 9.40 8.55", "Ir 2.12 11.93 8.76", "Al 4.23 0.60 8.88", "Ir 4.23 3.16 8.94", "Al 4.23 5.74 9.11", "Ir 4.23 8.40 9.51", "Al 4.23 10.91 10.05", "Ir 4.23 13.50 10.11", "Al 2.12 2.21 10.18", "Ir 2.12 4.78 10.24", "Al 2.12 7.47 10.68", "Ir 2.12 9.92 11.15", "Al 2.12 12.52 11.31", "Ir 4.23 1.28 11.32", "Al 4.23 3.85 11.38", "Ir 4.23 6.41 11.43", "Al 4.23 8.89 12.69", "Al 2.12 0.33 12.69", "Al 2.12 5.55 12.69", "Ir 4.23 11.60 12.69", "Ir 2.12 2.93 12.69", "Ir 4.23 6.41 13.95", "Al 4.23 3.85 13.99", "Ir 4.23 1.28 14.06", "Al 2.12 12.52 14.06", "Ir 2.12 9.92 14.22", "Al 2.12 7.47 14.70", "Ir 2.12 4.78 15.13", "Al 2.12 2.21 15.19", "Ir 4.23 13.50 15.26", "Al 4.23 10.91 15.32", "Ir 4.23 8.40 15.86", "Al 4.23 5.74 16.26", "Ir 4.23 3.16 16.43", "Al 4.23 0.60 16.49", "Ir 2.12 11.93 16.61", "Al 2.12 9.40 16.82", "Ir 2.12 6.77 17.27", "Al 2.12 4.14 17.56", "Ir 2.12 1.57 17.72", "Al 4.23 12.91 17.80", "Ir 4.23 10.38 18.01", "Al 4.23 7.77 18.31", "Ir 4.23 5.12 18.68", "Al 4.23 2.54 18.91", "Ir 0.00 0.00 19.03", "Al 2.12 11.34 19.15", "Ir 2.12 8.76 19.38", "Al 2.12 6.11 19.75", "Ir 2.12 3.50 20.05", "Al 2.12 0.97 20.26", "Ir 4.23 12.32 20.35", "Al 4.23 9.74 20.50", "Ir 4.23 7.11 20.79", "Al 4.23 4.48 21.24", "Ir 4.23 1.95 21.45", "Al 2.12 13.29 21.57", "Ir 2.12 10.73 21.63", "Al 2.12 8.14 21.80", "Ir 2.12 5.48 22.20", "Al 2.12 2.97 22.74", "Ir 2.12 0.38 22.80", "Al 4.23 11.67 22.87", "Ir 4.23 9.10 22.93", "Al 4.23 6.41 23.36", "Ir 4.23 3.96 23.84", "Al 4.23 1.37 24.00", "Ir 2.12 12.60 24.00", "Al 2.12 10.03 24.07", "Ir 2.12 7.47 24.12"]}, "run_times": ["search for the boundary's low forms, on the learned potential NEP89 (in LAMMPS) and the learned potential PET-MAD, 2 runs: 1,217 to 1,252 s each on 16 vCPUs (AMD EPYC, Intel Xeon).", "r²SCAN relaxation of the bulk, in our DFT code (2 atoms): 16 s on 16 vCPUs (AMD EPYC).", "r²SCAN relaxation of one form of the boundary, with single points of it and of the perfect crystal, in our DFT code, 3 runs (108 atoms): 425 to 824 s each on 16 vCPUs (AMD EPYC, Intel Xeon).", "r²SCAN relaxation of one form of the boundary, with single points of it and of the perfect crystal, in our DFT code (212 atoms): 753 s on 32 vCPUs (AMD EPYC).", "r²SCAN single points of the bicrystal and the perfect crystal, in our DFT code, 3 runs (108 to 212 atoms): 1,018 to 3,168 s each on 32 vCPUs (AMD EPYC, Intel Xeon).", "search for the weakest cut, on the learned potential PET-MAD (108 atoms): 136 s on 16 vCPUs (AMD EPYC).", "r²SCAN relaxation and single point of the cleaved cell, in our DFT code, 2 runs (108 atoms): 1,245 to 1,270 s each on 32 vCPUs (AMD EPYC).", "PBEsol relaxation of the bulk, in our DFT code (2 atoms): 14 s on 16 vCPUs (AMD EPYC).", "PBEsol single points of the bicrystal and the perfect crystal, in our DFT code (108 atoms): 483 s on 16 vCPUs (AMD EPYC).", "PBEsol single point of the cleaved cell, in our DFT code (108 atoms): 433 s on 32 vCPUs (AMD EPYC).", "RPBE relaxation of the bulk, in our DFT code (2 atoms): 12 s on 16 vCPUs (AMD EPYC).", "RPBE single points of the bicrystal and the perfect crystal, in our DFT code (108 atoms): 525 s on 16 vCPUs (AMD EPYC).", "RPBE single point of the cleaved cell, in our DFT code (108 atoms): 594 s on 32 vCPUs (Intel Xeon)."]}